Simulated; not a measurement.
{"formula": "CmAsO3", "space_group": "P2_1/m", "property": "altermagnetism and spin splitting", "method": {"name": "r²SCAN", "program": "dft", "known_error": "Its classing of a given order agreed with a second analysis for all 137 antiferromagnets in our tests, so it is as sure as the calculated order and structure."}, "notes": ["The values leave out spin–orbit coupling.", "The remaining notes are on the crystal's structure and ground state.", "Nearly all the compounds of Cm from which the hull is built are copies of like elements' compounds, so a missing competing phase is likelier than usual.", "The gap in r²SCAN is typically 20 to 30% too narrow, by our tests.", "r²SCAN can choose the wrong magnetic order, or give one to a crystal that really has none."], "values": {"is_altermagnet": false, "largest_spin_moment_within_a_sphere_μB": 6.54}, "structure": {"cell": {"a": 4.369, "b": 5.249, "c": 6.045, "beta": 104.97}, "sites": [["Cm", "2e", 0.1604, 0.25, 0.2977], ["As", "2e", 0.4175, 0.25, 0.8563], ["O", "2e", 0.8282, 0.25, 0.8817], ["O", "4f", 0.3016, 0.4986, 0.6547]], "relaxed_in": "r²SCAN", "starting_structure": "a guess, made by putting other elements into another crystal's structure, with its cell estimated from like compounds, by learned potentials and a fit to DFT's volumes"}, "ground_state": {"method": "r²SCAN", "program": "dft", "energy_above_hull_meV_per_atom": 7, "magnetic_order": "antiferromagnetic"}, "notes_on_the_results": {"notes": ["In the calculated order, spins are opposed in all of the Cm–Cm pairs at 4.07 Å and in all at 4.23 Å. The real crystal's pattern can be another.", "It isn't an altermagnet, since an inversion takes one spin's atoms to the other's, which makes the two spins' bands the same at every k-point. None of the orders that were searched is one."]}}